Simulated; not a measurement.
{"material": "P6₃/mmc Ho(10-10) on Pnma Ba₃GeO(010)", "family": "metals on semiconductors and insulators", "design": {"substrate": "Ba3GeO", "film": "Ho", "fit": 1}, "method": "One abrupt interface between two stoichiometric slabs in vacuum, at 0 K, with the film strained to the substrate. Indices are on the axes of each space group's standard setting. Each crystal was relaxed beforehand in r²SCAN+rVV10 in VASP. The learned potential PET-MAD ranked its faces and endings, and with D3 chose the arrangement, and but for magnetic metals and some other magnets set the film's thinning and inner displacements and each slab's far face, which DFT holds as they are. r²SCAN+rVV10 in our DFT code (PAW, 480 eV, dipole correction) relaxed up to 6 Å on each side of the interface, and the same atoms of each slab alone, for up to three pairs of endings. The values are those of the pair with the highest work of separation less the cost of its two cuts, which is the potential's less what the bare slabs gain in DFT. Band edges are those of the unstrained bulk crystals in HSE06, plus any spin–orbit shift from r²SCAN in VASP, lined up by the atoms' potentials in each slab's middle, and followed to the interface along any field there.", "check_against_measurements": {"summary": "The barriers were compared with published measurements on 249 pairs, whatever face was measured and with a pair's two barriers related by its measured gap, and were 0.45 eV off for electrons and 0.53 for holes (root mean square), with the largest misses on wide gaps. Their differences between two substrates under one metal beat predicting none, though for electrons only narrowly without the gaps of over 5 eV, but those between two metals on one substrate didn't: they were 0.44 eV off against 0.38, though 70% of those measured at 0.2 eV or more had the right sign. The works were compared with those of 62 pairs, mostly from liquid drops on ceramics or glass and then raised by 28% (the median by which the solid metals' calculated surface energies exceed their liquids' measured surface tensions), and were 0.76 J/m² too high on average, most of all on nitrides, SiC and diamond, and their differences were worse than predicting none (1.04 against 0.54 J/m²). The dipole is unchecked. Where two metals' barriers were calculated to differ by 0.65 eV or more, the measured difference was typically a third of that, so a ranking of metals is the calculation's, and may not hold in real contacts. The 25 electron barriers that were calculated at 0.6 eV or less, with 1.5 eV or more for holes, were 0.5 eV too low on average. About a fifth of the library was added after this comparison: most of its magnets, ordered alloys and semimetals, every crystal of over 24 atoms, and those with Pr, Nd or a noble gas. Eleven electron barriers with those metals, seven of them Cr's, were then 0.77 eV off, or 0.43 without Cr on BN, which was 2.2 eV too low. Three more were stopped unfinished.", "properties": {"electron barrier": {"bar": "missed, with an error in a change of substrate of 0.63 eV, against a bar of 0.40 and 1.31 for predicting no change", "least_change_taken_as_resolved": "0.65 eV"}, "hole barrier": {"bar": "missed, with an error in a change of substrate of 0.80 eV, against a bar of 0.40 and 1.71 for predicting no change", "least_change_taken_as_resolved": "0.8 eV"}}, "failed": {"a barrier's change between two metals on one substrate": "an error of 0.44 eV, against a bar of 0.40 and 0.38 for predicting no change", "work of separation": "an error in a change of 1.04 J/m², against a bar of 0.45 and 0.54 for predicting no change"}}, "known_limit": "Against measurements of liquid metals on crystals with a gap, this method's works of separation did worse than predicting no change. They are those of ideal, clean faces, and can be many times the measured ones, above all on diamond, SiC and nitrides. Where our DFT code holds a lanthanide's 4f shell in the core, it uses pslibrary's PAW files with an added f projector. That projector was set by agreement with VASP, so a repeat in VASP isn't wholly independent.", "warnings": ["The 4f electrons of Ho are held in the core, as for a trivalent atom, by pslibrary's PAW files with an added f projector that was set by agreement with VASP.", "Nothing tests how far the two crystals would react in time, or whether this interface could be grown. Other faces, endings or oxygen contents can give very different values."], "caution": "Some of these results are doubtful; see the notes after them.", "substrate": {"formula": "Ba3GeO", "space_group": "Pnma", "lattice_lengths_A": [7.586, 10.701, 7.507], "face": "(010)", "cells_in_the_ending": 1, "outer_planes_before_relaxing": "O, Ba₂ at 0.4 Å, Ba₂Ge₂ at 2.7 Å (the cut goes through a plane of O₂, and leaves it partly filled, with O)", "on_the_relaxed_bare_face": "each element's outermost atom lies at a depth of 0.0 Å for O, 0.1 Å for Ba and 2.3 Å for Ge", "hse06_gap_eV": 0.58, "r2scan_rvv10_gap_without_spin_orbit_coupling_eV": 0.47, "spin_orbit_coupling_included": true, "bare_ionisation_energy_eV": 1.95, "bare_electron_affinity_eV": 1.37}, "film": {"formula": "Ho", "space_group": "P6_3/mmc", "lattice_lengths_A": [3.595, 3.595, 5.544], "face": "(10-10)", "cells_in_the_ending": 1, "outer_planes_before_relaxing": "Ho, Ho at 1.0 Å", "note": "The lattice lengths are the unstrained crystal's, and the bare levels the strained film's.", "bare_work_function_eV": 3.49}, "fit": "6 cells of Ho(10-10) on 2 of Ba₃GeO(010), with [1-210] along [101], in 113.9 Å² and 148 atoms; the film is strained by −0.9% and −3.8% in the plane and +1.4% along its normal", "values": {"electron_barrier_eV": 0.39, "hole_barrier_eV": 0.19, "work_of_separation_J_per_m2": 1.24, "shortest_distance_across_A": 2.11, "interface_dipole_eV": 1.73}, "standard_errors": {}, "definitions": {"electron_barrier_eV": "The substrate's conduction edge less the Fermi level.", "hole_barrier_eV": "The Fermi level less the substrate's valence edge.", "work_of_separation_J_per_m2": "The energy to part the interface into two relaxed slabs, with the film still strained.", "shortest_distance_across_A": "The shortest distance between an atom of the substrate and one of the film.", "interface_dipole_eV": "How far joining raises the film's levels against the substrate's, from where a common vacuum level puts them."}, "search": ["the learned potential PET-MAD, with D3's dispersion, relaxed 32 placings, and has a work of separation of 1.23 J/m² for this one", "Ba₃GeO ends, before relaxing and in one cell of its face, in O, Ba₂ at 0.4 Å, Ba₂Ge₂ at 2.7 Å (the cut goes through a plane of O₂, and leaves it partly filled, with O)", "Ho ends, before relaxing and in one cell of its face, in Ho, Ho at 1.0 Å", "the potential has no spin, and was given Y in place of Ho"], "other_endings": [], "bonding": "shortest distance across 2.11 Å (Ho–O, the film's atom first); contacts within 1.17 times their covalent radii and 0.7 Å of both atoms' shortest: Ho–O 2.6 per nm² at 2.11–2.16 Å, Ho–Ba 6.1 per nm² at 3.34–4.43 Å", "structure": {"cell_A": [[7.507, 7.586, 0.0], [-7.507, 7.586, 0.0], [0.0, 0.0, 53.76]], "symbols": "O Ba Ba Ba Ba Ge Ge Ba Ba O O Ba Ba Ba Ba Ge Ge Ba Ba O O Ba Ba Ba Ba Ge Ge Ba Ba O O Ba Ba Ba Ba Ge Ge Ba Ba O O Ba Ba Ba Ba Ge Ge Ba Ba O O Ba Ba Ba Ba Ge Ge Ba Ba O O Ba Ba Ba Ba Ge Ge Ba Ba O O Ba Ba Ba Ba Ge Ge Ba Ba O O Ba Ba Ba Ba Ge Ge Ba Ba O O Ba Ba Ba Ba Ge Ge Ba Ba O Ho Ho Ho Ho Ho Ho Ho Ho Ho Ho Ho Ho Ho Ho Ho Ho Ho Ho Ho Ho Ho Ho Ho Ho Ho Ho Ho Ho Ho Ho Ho Ho Ho Ho Ho Ho Ho Ho Ho Ho Ho Ho Ho Ho Ho Ho Ho Ho", "substrate_atoms": 100, "positions_from_the_learned_potential_A": [[-3.36, 11.27, 7.22], [-1.81, 12.97, 7.39], [-2.31, 9.26, 7.28], [-6.84, 7.73, 9.54], [2.91, 3.92, 9.36], [-0.3, 11.01, 9.52], [3.86, 7.31, 9.62], [-2.17, 9.23, 11.77], [-1.66, 12.98, 11.75], [-7.45, 7.57, 12.1], [3.68, 3.78, 12.2], [2.14, 5.96, 12.59], [1.61, 2.16, 12.59], [6.97, 7.48, 14.87], [-3.21, 11.27, 14.87], [0.07, 4.03, 14.87], [-3.82, 7.82, 14.87], [1.61, 2.16, 17.14], [2.14, 5.96, 17.14], [3.75, 3.79, 17.54], [0.0, 0.0, 17.54], [-1.61, 13.01, 17.94], [-2.14, 9.22, 17.94], [-6.97, 7.69, 20.22], [3.21, 3.9, 20.22], [-0.07, 11.14, 20.22], [3.82, 7.35, 20.22], [-2.14, 9.22, 22.49], [-1.61, 13.01, 22.49], [0.0, 0.0, 22.89], [3.75, 3.79, 22.89], [2.14, 5.96, 23.29], [1.61, 2.16, 23.29], [6.97, 7.48, 25.57], [-3.21, 11.27, 25.57], [0.07, 4.03, 25.57], [-3.82, 7.82, 25.57], [1.61, 2.16, 27.84], [2.14, 5.96, 27.84], [3.75, 3.83, 28.26], [-7.46, 7.63, 28.31], [-1.59, 13.02, 28.58], [-2.25, 9.15, 28.67], [-6.98, 7.83, 31.01], [3.49, 4.37, 31.08], [-0.31, 10.98, 30.75], [3.64, 7.59, 30.4], [-2.63, 9.22, 33.21], [0.91, 12.29, 33.37], [3.3, 3.73, 33.73], [-3.36, 3.68, 7.22], [-1.81, 5.38, 7.39], [5.2, 9.26, 7.28], [0.66, 7.73, 9.54], [2.91, 11.51, 9.36], [-0.3, 3.42, 9.52], [-3.65, 7.31, 9.62], [5.33, 9.23, 11.77], [-1.66, 5.4, 11.75], [0.06, 7.57, 12.1], [3.68, 11.37, 12.2], [-5.36, 5.96, 12.59], [1.61, 9.75, 12.59], [-0.54, 7.48, 14.87], [-3.21, 3.69, 14.87], [0.07, 11.61, 14.87], [3.68, 7.82, 14.87], [1.61, 9.75, 17.14], [-5.36, 5.96, 17.14], [3.75, 11.38, 17.54], [-0.0, 7.59, 17.54], [-1.61, 5.42, 17.94], [5.36, 9.22, 17.94], [0.54, 7.69, 20.22], [3.21, 11.48, 20.22], [-0.07, 3.56, 20.22], [-3.68, 7.35, 20.22], [5.36, 9.22, 22.49], [-1.61, 5.42, 22.49], [-0.0, 7.59, 22.89], [3.75, 11.38, 22.89], [-5.36, 5.96, 23.29], [1.61, 9.75, 23.29], [-0.54, 7.48, 25.57], [-3.21, 3.69, 25.57], [0.07, 11.61, 25.57], [3.68, 7.82, 25.57], [1.61, 9.75, 27.84], [-5.36, 5.96, 27.84], [3.75, 11.37, 28.21], [-0.06, 7.53, 28.31], [-1.58, 5.39, 28.7], [5.45, 9.28, 28.5], [0.5, 7.66, 31.04], [3.03, 11.24, 30.78], [0.12, 3.56, 31.16], [-3.78, 7.11, 30.82], [4.54, 8.76, 33.22], [-2.08, 5.22, 33.01], [3.44, 11.19, 33.49], [2.63, 6.81, 46.54], [5.76, 6.18, 45.35], [1.38, 5.55, 43.38], [4.51, 4.91, 42.25], [2.65, 6.81, 40.15], [5.74, 6.15, 38.95], [1.39, 5.48, 37.03], [4.31, 4.85, 35.35], [-1.12, 10.6, 46.54], [2.01, 9.97, 45.35], [-2.37, 9.34, 43.38], [0.76, 8.71, 42.25], [-1.12, 10.62, 40.14], [1.99, 9.97, 38.95], [-2.41, 9.38, 37.08], [0.71, 8.62, 35.76], [0.13, 4.28, 46.54], [3.26, 3.65, 45.35], [-1.12, 3.02, 43.38], [2.01, 2.38, 42.25], [0.11, 4.29, 40.14], [3.25, 3.66, 38.99], [-0.99, 3.01, 36.96], [1.24, 3.25, 33.98], [-3.63, 8.08, 46.54], [-0.49, 7.44, 45.35], [-4.87, 6.81, 43.38], [-1.75, 6.18, 42.25], [-3.6, 8.06, 40.1], [-0.43, 7.49, 39.01], [-4.88, 6.95, 36.8], [-1.65, 6.23, 36.16], [5.13, 9.34, 46.54], [0.76, 1.12, 45.35], [3.88, 8.07, 43.38], [7.01, 7.44, 42.25], [5.15, 9.33, 40.08], [0.8, 1.13, 39.0], [3.87, 8.02, 37.01], [6.99, 7.5, 35.83], [1.38, 13.13, 46.54], [-3.0, 4.91, 45.35], [0.13, 11.87, 43.38], [3.26, 11.24, 42.25], [1.38, 13.15, 40.06], [-3.03, 4.91, 38.95], [0.07, 11.87, 36.96], [3.35, 11.21, 35.67]], "relaxed_positions_A": [[-3.36, 11.27, 7.22], [-1.81, 12.97, 7.39], [-2.31, 9.26, 7.28], [-6.84, 7.73, 9.54], [2.91, 3.92, 9.36], [-0.3, 11.01, 9.52], [3.86, 7.31, 9.62], [-2.17, 9.23, 11.77], [-1.66, 12.98, 11.75], [-7.45, 7.57, 12.1], [3.68, 3.78, 12.2], [2.14, 5.96, 12.59], [1.61, 2.16, 12.59], [6.97, 7.48, 14.87], [-3.21, 11.27, 14.87], [0.07, 4.03, 14.87], [-3.82, 7.82, 14.87], [1.61, 2.16, 17.14], [2.14, 5.96, 17.14], [3.75, 3.79, 17.54], [0.0, 0.0, 17.54], [-1.61, 13.01, 17.94], [-2.14, 9.22, 17.94], [-6.97, 7.69, 20.22], [3.21, 3.9, 20.22], [-0.07, 11.14, 20.22], [3.82, 7.35, 20.22], [-2.14, 9.22, 22.49], [-1.61, 13.01, 22.49], [0.0, 0.0, 22.89], [3.75, 3.79, 22.89], [2.14, 5.96, 23.29], [1.61, 2.16, 23.29], [6.97, 7.48, 25.57], [-3.21, 11.27, 25.57], [0.07, 4.03, 25.57], [-3.82, 7.82, 25.57], [1.61, 2.16, 27.84], [2.14, 5.96, 27.84], [3.75, 3.84, 28.28], [-7.46, 7.64, 28.32], [-1.6, 13.06, 28.61], [-2.23, 9.2, 28.67], [-6.97, 7.87, 31.03], [3.47, 4.37, 31.09], [-0.28, 10.99, 30.74], [3.64, 7.58, 30.4], [-2.83, 9.18, 33.25], [0.85, 12.22, 33.44], [3.22, 3.78, 33.84], [-3.36, 3.68, 7.22], [-1.81, 5.38, 7.39], [5.2, 9.26, 7.28], [0.66, 7.73, 9.54], [2.91, 11.51, 9.36], [-0.3, 3.42, 9.52], [-3.65, 7.31, 9.62], [5.33, 9.23, 11.77], [-1.66, 5.4, 11.75], [0.06, 7.57, 12.1], [3.68, 11.37, 12.2], [-5.36, 5.96, 12.59], [1.61, 9.75, 12.59], [-0.54, 7.48, 14.87], [-3.21, 3.69, 14.87], [0.07, 11.61, 14.87], [3.68, 7.82, 14.87], [1.61, 9.75, 17.14], [-5.36, 5.96, 17.14], [3.75, 11.38, 17.54], [0.0, 7.59, 17.54], [-1.61, 5.42, 17.94], [5.36, 9.22, 17.94], [0.54, 7.69, 20.22], [3.21, 11.48, 20.22], [-0.07, 3.56, 20.22], [-3.68, 7.35, 20.22], [5.36, 9.22, 22.49], [-1.61, 5.42, 22.49], [0.0, 7.59, 22.89], [3.75, 11.38, 22.89], [-5.36, 5.96, 23.29], [1.61, 9.75, 23.29], [-0.54, 7.48, 25.57], [-3.21, 3.69, 25.57], [0.07, 11.61, 25.57], [3.68, 7.82, 25.57], [1.61, 9.75, 27.84], [-5.36, 5.96, 27.84], [3.74, 11.36, 28.22], [-0.06, 7.54, 28.32], [-1.58, 5.4, 28.69], [5.46, 9.3, 28.52], [0.48, 7.64, 31.03], [3.04, 11.22, 30.8], [0.09, 3.61, 31.18], [-3.76, 7.12, 30.77], [4.49, 8.72, 33.26], [-2.17, 5.28, 33.01], [3.4, 11.16, 33.6], [2.65, 6.82, 46.38], [5.78, 6.18, 45.2], [1.4, 5.55, 43.22], [4.52, 4.92, 42.09], [2.67, 6.8, 40.05], [5.73, 6.15, 38.89], [1.4, 5.55, 37.07], [4.31, 4.84, 35.38], [-1.11, 10.61, 46.38], [2.02, 9.98, 45.2], [-2.36, 9.34, 43.22], [0.77, 8.71, 42.09], [-1.13, 10.63, 40.02], [2.02, 10.0, 38.87], [-2.37, 9.34, 37.06], [0.71, 8.65, 35.85], [0.14, 4.29, 46.38], [3.28, 3.66, 45.2], [-1.11, 3.02, 43.22], [2.02, 2.39, 42.09], [0.1, 4.33, 40.07], [3.23, 3.63, 38.9], [-0.97, 3.02, 37.03], [1.15, 3.43, 34.0], [-3.61, 8.08, 46.38], [-0.48, 7.45, 45.2], [-4.86, 6.81, 43.22], [-1.73, 6.18, 42.09], [-3.55, 8.04, 40.03], [-0.41, 7.51, 38.97], [-4.87, 6.91, 36.85], [-1.6, 6.19, 36.18], [5.15, 9.34, 46.38], [0.77, 1.13, 45.2], [3.9, 8.08, 43.22], [7.03, 7.45, 42.09], [5.18, 9.33, 39.99], [0.84, 1.11, 38.98], [3.91, 8.02, 37.04], [6.99, 7.53, 35.91], [1.39, 13.14, 46.38], [-2.98, 4.92, 45.2], [0.15, 11.87, 43.22], [3.27, 11.24, 42.09], [1.36, 13.15, 39.97], [-3.05, 4.91, 38.9], [0.06, 11.9, 36.98], [3.39, 11.22, 35.74]], "largest_force_eV_per_A": 0.071}, "notes_on_the_results": {"warnings": ["Alone, the slab of Ba₃GeO has states deep in its gap, as a face that isn't fully reconstructed does. Its bare levels, the dipole and the work may therefore be far from a real surface's, and so may the line-up where the crystals hardly bond.", "The joined cell has rearranged, moving an atom of Ba in Ba₃GeO by 2.6 Å and an atom of Ho in Ho by 2.2 Å, and another search could end elsewhere.", "The crystals have begun to react or mix, and the values include that. These atoms have lost at least half of their shortest bonds to their own crystal, and are bonded to the other: 1 Ho of Ho (from Ho to O)."]}, "run_times": ["structure search with the learned potential PET-MAD and D3 (148 atoms): 235 s on 16 vCPUs (Intel Xeon).", "r²SCAN+rVV10 potentials and edges of a bulk crystal in our DFT code (20 atoms): 20 s on 16 vCPUs (Intel Xeon).", "HSE06 band edges of a bulk crystal in our DFT code (20 atoms): 7 s on 60 vCPUs (AMD EPYC).", "r²SCAN+rVV10 relaxation of a slab in our DFT code, 2 runs (48 to 148 atoms): 148 to 766 s each on 16 vCPUs (AMD EPYC).", "r²SCAN+rVV10 single point of a slab in our DFT code (148 atoms): 996 s on 60 vCPUs (AMD EPYC).", "r²SCAN+rVV10 relaxation of a slab in our DFT code (100 atoms): 976 s on 16 vCPUs (Intel Xeon).", "r²SCAN+rVV10 single point of a slab in our DFT code (100 atoms): 1,299 s on 16 vCPUs (Intel Xeon).", "r²SCAN+rVV10 single point of a slab in our DFT code (48 atoms): 92 s on 16 vCPUs (AMD EPYC)."]}